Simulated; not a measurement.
{"film": "amorphous In–Ga–Zn oxide (In:Ga:Zn = 2:3:1)", "defect": "an added N₂ molecule", "series": "N₂ molecules in amorphous In–Ga–Zn oxide (In:Ga:Zn = 2:3:1), from site to site", "method": "Plane-wave PAW DFT in our DFT code, at the one k-point (¼, ¼, ¼) and at the film's own fixed lattice. r²SCAN found the structures, with the middle of a smooth cutoff at 330 eV in the searches and then at 540 eV. HSE06, DD-PBE0 and HISS are single points at those structures, at 510 eV. DD-PBE0 has 1/ε∞ = 0.282 of exact exchange, by the film's calculated ε∞, and HISS is a double range-separated hybrid. An even number of electrons was relaxed without spin, and then tested for a lower magnetic state in r²SCAN, but not in the hybrids. \"HSE06, relaxed\" is no single point, but has each structure converged again in HSE06. At each charge DFT relaxed starting structures about the site. Where a first round of those gave a form of the wanted sort, with an even number of electrons, a learned potential proposed more. The lowest form of that sort was taken, which needn't be the lowest in the cell. Where hops were searched, it then settled, step by step, into any lower minimum that it reaches with its charge kept, either over less than 0.2 eV or, if that minimum is no hop away, by a way no higher than its lowest hop. The film wasn't annealed about it. Only whole, neutral N₂ was searched. The first starts lay within about 3.5 Å of the chosen O, and were followed wherever they relaxed to. No dispersion correction was added, which would lower a molecule's energy in the film. Its turning and rattling are treated as harmonic vibrations, which is crude in a wide void. A hop moves the defect by over 1.5 Å, or changes which anions are bonded to each other. It keeps its charge all the way, and in r²SCAN has a barrier back of at least 0.15 eV. Ways on which the charge leaves for a band weren't aimed at, and don't count. A hop may only cross the void that it's in, and leaving that can take several times as much, so the lowest doesn't show how mobile it is. It starts beside its cell's widest void, so the barriers to leaving that are probably higher than those between narrower places. A hop's barrier is r²SCAN's highest saddle over the start, with no zero-point energy or correction for images. Where it has several, those within 0.1 eV of that one were tested too, and some lower ones, as where its prefactor is large. Its rate adds the waiting time over any of them that lengthens the wait by a quarter or more in some method. An untested one may still be the slowest. A rate is along that one way, and counts no time in any minimum but the start. A hop's end may fall further. A single hop may be undone, so these aren't the activation energies of diffusion. Climbing-image nudged elastic bands (NEBs) ran towards the likeliest neighbouring minima. A saddle was sought at each hump, and any that converged was relaxed down both sides, until saddles, or NEBs with no hump, joined the two ends, or a few rounds had run. The lowest hops found are given, with each sort of end in turn. Rates are from harmonic transition-state theory with quantum modes and no thermal expansion, times Skodje and Truhlar's tunnelling factor for a parabolic barrier. A prefactor is one saddle's rate divided by exp(−barrier/kT), so it includes the zero-point energy, which the barrier leaves out. Every method's rate has r²SCAN's prefactor, in which any other mode within 15 cm⁻¹ of zero counts as 15. The modes are the whole cell's, at the lower cutoff. Structures and charges are r²SCAN's. A way that was still unjoined after a few rounds of NEBs was dropped, unless those put it under every joined hop, in which case more were run. In, Ga and Zn count as bonded to O, F or N within 2.65, 2.35 and 2.5 Å, and to Cl within 0.35 more. Two anions are bonded within 2.1 Å, or 2.3 with Cl. A metal's count of O leaves out an added O₂. Its bond to O is broken or made if it passes that length by 0.15 Å on both sides.", "film's_making": "The film is modelled by 8 cubic, periodic and stoichiometric cells of 174 atoms, with no surface and no hydrogen of their own. A learned potential cooled each from a melt, at 10 K/ps from 1,900 to 700 K, at no pressure. r²SCAN relaxed the cells to zero pressure, though a cube keeps a shear stress of about 1 GPa, and aged them: it put a vacancy (neutral, and +2) or a proton at each O, or a hydride beside each metal atom, relaxed, undid that and relaxed again, and kept any form that was over 0.04 eV lower with no O–O or metal–metal bond. A wider search can still find lower ones. A sputtered or ALD film isn't made so, and its structure may differ.", "known_errors": "At 14 sites of seven such defects in two compositions, r²SCAN's search was repeated with about twice the starts and paths. Two, of F and Cl in an O's place, found lower starts and hadn't ended. Of the others' 14 lowest barriers, eight stayed within 0.05 eV, and six fell, by 3 to 23%, so a lower hop is often missed. Converged again in cells four times as large, in r²SCAN at the lower cutoff, 13 barriers moved by 0.06 eV (root mean square; 4% of their mean), and one of them by about 20%. Another, which moves 26 atoms, didn't converge there. At the same structures, 94 r²SCAN barriers, none of them O₂'s, differed in VASP by 0.05 eV (root mean square; 4% of their mean), and the oxide ion's by 9%. Against the RPA at the same structures, 131 barriers of F, Cl, N₂ and the oxide ion differed by 8% in r²SCAN, 4% in HSE06, 5% in DD-PBE0 and 14% in HISS (root mean squares, over their mean of 1.3 eV). These defects' prefactors weren't tested, and nor was the harmonic approximation.", "lab_check": "We know of no measured barrier or rate that is surely this defect's, so these values are unchecked.", "cell": {"atoms": "In24 Ga36 Zn12 O102", "side_Å": 13.04, "film's_density_g/cm³": 5.81}, "site": "cell 4, site 130, an O that was chosen beside its cell's widest void", "charges": [{"charge": "0", "start": {"it_is": "an N₂ molecule", "bonds": ["N–N at 1.095 Å"], "its_anions": [{"atom": "N", "its_metals_(and_how_many_O_each_has)": "none", "Bader_charge_e": -0.01}, {"atom": "N", "its_metals_(and_how_many_O_each_has)": "none", "Bader_charge_e": -0.1}]}, "search": "24 relaxations at neighbouring places, 18 NEBs and 16 saddles, some of which may be the same", "hops": [{"hop": "N₂ moves to another place", "its_move_Å": 5.63, "saddles_on_the_way": 1, "film's_change": {"furthest_move": "N by 5.71 Å", "move_over_0.5_Å": "2 N, 3 O and 1 In", "bonds_broken": "1 In–O", "bonds_made": "1 In–O, 1 Ga–O and 1 Zn–O"}, "saddle": {"its_unstable_mode_moves_most": "N", "bonds": ["N–N at 1.099 Å"], "its_anions": [{"atom": "N", "its_metals_(and_how_many_O_each_has)": "none", "Bader_charge_e": -0.06}, {"atom": "N", "its_metals_(and_how_many_O_each_has)": "none", "Bader_charge_e": -0.07}], "atoms_within_3.5_Å_of_the_moving_N_xyz": "N 0.00 0.00 0.00; N -0.86 0.32 0.61; O -0.72 1.62 -1.67; O -0.10 -2.39 0.65; O 1.56 2.12 0.48; Ga 1.59 0.90 2.00; O 0.14 0.03 2.75; O 2.58 -0.29 1.08; Ga 0.45 0.59 -2.72; O -2.50 -0.98 -0.97; Ga -2.41 0.82 -1.34; Ga -0.64 -1.59 2.34; In -0.94 -2.44 -1.28; O -0.39 -1.01 -2.72; Ga 3.02 0.54 -0.50; O 2.23 0.40 -2.18; In -0.04 3.18 -0.43", "imaginary_wavenumber_cm⁻¹": 50}, "end": {"it_is": "an N₂ molecule", "bonds": ["N–N at 1.095 Å"], "its_anions": [{"atom": "N", "its_metals_(and_how_many_O_each_has)": "none", "Bader_charge_e": -0.05}, {"atom": "N", "its_metals_(and_how_many_O_each_has)": "Zn at 2.29 Å (5 O)", "Bader_charge_e": -0.06}]}, "end_over_the_start_eV": {"r²SCAN": 1.29, "HSE06": 1.26, "DD-PBE0": 1.25, "HISS": 1.21, "HSE06, relaxed": 1.25}, "barrier_eV": {"r²SCAN": 2.17, "HSE06": 2.12, "DD-PBE0": 2.09, "HISS": 2.07, "HSE06, relaxed": 2.1}, "barrier's_range_across_methods": {"eV": 0.09, "percent_of_their_mean": 4}, "zero-point_change_eV": 0.02, "rates": {"100 °C": {"prefactor_THz": 1.9, "log10_of_the_rate_per_second": {"r²SCAN": -17.0, "HSE06": -16.3, "DD-PBE0": -16.0, "HISS": -15.7, "HSE06, relaxed": -16.1}, "range_in_decades": 1.2}, "250 °C": {"prefactor_THz": 2.2, "log10_of_the_rate_per_second": {"r²SCAN": -8.5, "HSE06": -8.0, "DD-PBE0": -7.8, "HISS": -7.6, "HSE06, relaxed": -7.9}, "range_in_decades": 0.9}, "400 °C": {"prefactor_THz": 2.4, "log10_of_the_rate_per_second": {"r²SCAN": -3.8, "HSE06": -3.5, "DD-PBE0": -3.3, "HISS": -3.2, "HSE06, relaxed": -3.4}, "range_in_decades": 0.7}}}], "barriers_of_the_other_hops_that_were_found,_in_r²SCAN_at_the_lower_cutoff_eV": [2.97, 3.64], "notes": ["While its hops were searched, it settled 0.07 eV under the first search's lowest form, in r²SCAN, and they start from there."]}], "note_on_the_runs": "A run of rough relaxations has up to four, with the time of all and the steps of the longest.", "run_times": ["rough r²SCAN relaxations of a search, in our DFT code, 6 runs (176 atoms): 692 to 1,288 s each on 4 vCPUs (AMD EPYC, AMD EPYC 9755, Intel Xeon).", "rough r²SCAN bands, with their saddles and descents, in our DFT code, 18 runs (176 atoms): 526 to 4,550 s each on 4 vCPUs (AMD EPYC, AMD EPYC 9755, Intel Xeon).", "r²SCAN saddle search and single point, in our DFT code (176 atoms): 1,041 s on 8 vCPUs (Intel Xeon).", "single points in HSE06, DD-PBE0, HISS, with the search for lower states, in our DFT code, 2 runs (176 atoms): 41 to 47 s each on one H100.", "HSE06 saddle search and single point, in our DFT code (176 atoms): 34 s on one H100.", "r²SCAN relaxation and single point, in our DFT code (176 atoms): 896 s on 8 vCPUs (Intel Xeon).", "HSE06 relaxation and single point, in our DFT code (176 atoms): 24 s on one H100.", "the whole cell's rough r²SCAN force constants, by finite differences, in our DFT code, 2 runs (176 atoms): 235 to 250 s each on one H100."]}